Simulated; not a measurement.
{"formula": "Sc2MnPd5", "space_group": "Pbam", "property": "plasma frequency and Fermi velocity", "method": {"name": "r²SCAN", "program": "The DFT code and BoltzTraP2 26.3.1", "known_error": "In our tests on 28 metals, its plasma frequencies missed the measured ones by 13% in the median and were mostly too high, most of all in the magnets Fe and FeSn, at 1.7 and 2.6 times the measured."}, "notes": ["BoltzTraP2 interpolated the bands from 972 irreducible k-points. The sums over the Fermi surface are at 300 K, without spin–orbit coupling. The plasma frequency is Drude's, unscreened. All electrons are taken to have one mean free path λ, which isn't calculated. Correlations that make electrons heavier are left out.", "These are the figures of the magnetic order that is given, and can change much with that order.", "The remaining notes are on the crystal's structure and ground state.", "r²SCAN can give a metal moments that are too large, or that the real one lacks, and can choose the wrong order."], "values": {"plasma_frequency_eV": 2.74, "rms_fermi_velocity_1e5_m_per_s": 3.33, "resistivity_times_mean_free_path_1e-16_ohm_m2": 28.5, "lowest_plasma_frequency_eV": 2.5, "highest_plasma_frequency_eV": 2.93, "resistivity_times_mean_free_path_along_best_axis_1e-16_ohm_m2": 24.5, "resistivity_times_mean_free_path_along_worst_axis_1e-16_ohm_m2": 34.1, "spin_polarisation_of_current_percent": 19}, "structure": {"cell": {"a": 5.576, "b": 11.088, "c": 4.108}, "sites": [["Sc", "4g", 0.197, 0.3612, 0], ["Mn", "2b", 0, 0, 0.5], ["Pd", "2d", 0, 0.5, 0.5], ["Pd", "4g", 0.207, 0.1124, 0], ["Pd", "4h", 0.0515, 0.7544, 0.5]], "relaxed_in": "r²SCAN", "starting_structure": "a guess, made by putting other elements into another crystal's structure, and relaxing or resizing it with learned potentials"}, "ground_state": {"method": "r²SCAN", "program": "dft", "energy_above_hull_meV_per_atom": 0, "magnetic_order": "ferromagnetic"}, "notes_on_the_results": {"notes": ["The plasma frequency is 2.93 eV along b, 2.76 along c and 2.50 along a, with a root mean square of 2.74.", "The resistivity times λ is 24.5 × 10⁻¹⁶ Ω m² along b, 28.4 along c and 34.1 along a, with a harmonic mean of 28.5.", "The mean plasma frequency is 2.11 eV for the majority spin and 1.74 eV for the minority spin, which add in squares. In these sums the two spins have 0.04 and 0.37 states per eV and atom, with root-mean-square velocities of 7.77 and 2.25 × 10⁵ m/s. With one relaxation time, the current's spin polarisation is 19%, in favour of the majority spin."]}, "run_times": {"this_property": ["r²SCAN single point with band energies, 14 runs (16 atoms, 384 k-points, spin-polarised): from 31 s (bands at 64 k-points) to 1.9 min (bands at 184 k-points) on 16 vCPUs, summing to 15 min.", "BoltzTraP2, band interpolation and Boltzmann transport, 4 runs (16 atoms): from 8 s (11 bands, 64 irreducible k-points) to 13 s (13 bands, 972 irreducible k-points) on 4 vCPUs (AMD EPYC), summing to 38 s.", "Together these used 4.0 vCPU-hours."]}}